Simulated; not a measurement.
{"series": "Adsorption of compounds of Mo on chlorinated monoclinic HfO₂(-111), with 2.3 terminal Cl and 6.9 bridging Cl per nm²", "what_changes": "the ligands", "about": "These values are gathered from the members' own records, and the series may have further members that aren't given here. A pair of members is compared in the methods that have both. The methods disagree on it if two put it in opposite orders, each by more than any stated margin, and it's otherwise too close to tell if one is within that margin. Signs are counted likewise. A percentage is null where the mean size is within the margin. Agreement between methods doesn't show that they're right.", "quantities": [{"quantity": "adsorption energy, in eV", "methods_and_checks": ["Plane-wave PAW DFT, with one adsorbate in a periodic slab's cell. A learned potential proposed the poses, r²SCAN+rVV10 relaxed the best, and the other functionals took its lowest structure, which they relaxed again on metals and left as it was elsewhere, so another form may be lower in them. Each value is for the lowest structure found in which the adsorbate stays whole, counted from the clean slab and the free adsorbate, and is negative for binding. A member that reacted in every start, or in effect in its lowest structure, is missing. Reactions weren't searched for and no barrier was calculated, so a member with no remark on a lower product may be only metastable too. Members can also differ in their cell, as each one's coverage shows, and unlike surfaces in their slab's thickness and in how fully they're ended."], "members": [{"member": "MoO2Cl2", "note": "0.8 per nm²; no bond to the surface; its class is unchecked against measurements", "r²SCAN+rVV10": -0.48, "rev-vdW-DF2": -0.38, "RPBE-D3": -0.46, "HSE06-D3": -0.67, "ωB97M-V": -0.52}, {"member": "MoCl5", "note": "0.8 per nm²; Mo bonded to the surface's Cl at 2.80 Å; its class is unchecked against measurements", "r²SCAN+rVV10": -0.58, "rev-vdW-DF2": -0.48, "RPBE-D3": -0.46, "HSE06-D3": -0.82, "ωB97M-V": -0.65}, {"member": "MoF6", "note": "0.8 per nm²; no bond to the surface; its class is unchecked against measurements", "r²SCAN+rVV10": -0.33, "rev-vdW-DF2": -0.24, "RPBE-D3": -0.3, "HSE06-D3": -0.41, "ωB97M-V": -0.33}, {"member": "Mo(CO)6", "note": "0.8 per nm²; no bond to the surface; its class is unchecked against measurements", "r²SCAN+rVV10": -0.48, "rev-vdW-DF2": -0.39, "RPBE-D3": -0.45, "HSE06-D3": -0.61, "ωB97M-V": -0.54}], "agreement": {"margin": 0.05, "all methods": {"on_each_member's_sign": {"agree": 4, "disagree": 0}, "on_each_pair's_order": {"agree": 3, "disagree": 0, "too_close_to_tell": 3}}, "rev-vdW-DF2 against r²SCAN+rVV10": {"on_each_member's_sign": {"agree": 4, "disagree": 0}, "on_each_pair's_order": {"agree": 5, "disagree": 0, "too_close_to_tell": 1}, "mean_difference": 0.095, "mean_absolute_difference_as_percent_of_the_mean_size": 20.3, "mean_absolute_difference_in_changes_between_members_as_percent_of_their_mean_size": 5.3}, "RPBE-D3 against r²SCAN+rVV10": {"on_each_member's_sign": {"agree": 4, "disagree": 0}, "on_each_pair's_order": {"agree": 3, "disagree": 0, "too_close_to_tell": 3}, "mean_difference": 0.05, "mean_absolute_difference_as_percent_of_the_mean_size": 10.7, "mean_absolute_difference_in_changes_between_members_as_percent_of_their_mean_size": 40.0}, "HSE06-D3 against r²SCAN+rVV10": {"on_each_member's_sign": {"agree": 4, "disagree": 0}, "on_each_pair's_order": {"agree": 5, "disagree": 0, "too_close_to_tell": 1}, "mean_difference": -0.16, "mean_absolute_difference_as_percent_of_the_mean_size": 34.2, "mean_absolute_difference_in_changes_between_members_as_percent_of_their_mean_size": 72.0}, "ωB97M-V against r²SCAN+rVV10": {"on_each_member's_sign": {"agree": 4, "disagree": 0}, "on_each_pair's_order": {"agree": 5, "disagree": 0, "too_close_to_tell": 1}, "mean_difference": -0.0425, "mean_absolute_difference_as_percent_of_the_mean_size": 9.1, "mean_absolute_difference_in_changes_between_members_as_percent_of_their_mean_size": 30.7}}}]}